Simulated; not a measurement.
{"material": "P4₂/mnm RuO₂(100) on Pm-3m LaAlO₃(110)", "family": "metals on semiconductors and insulators", "design": {"substrate": "LaAlO3 Pm-3m", "film": "RuO2", "fit": 1}, "method": "One abrupt interface between two stoichiometric slabs in vacuum, at 0 K, with the film strained to the substrate. Indices are on the axes of each space group's standard setting. Each crystal was relaxed beforehand in r²SCAN+rVV10 in VASP. The learned potential PET-MAD ranked its faces and endings, and with D3 chose the arrangement, and but for magnetic metals and some other magnets set the film's thinning and inner displacements and each slab's far face, which DFT holds as they are. r²SCAN+rVV10 in our DFT code (PAW, 480 eV, dipole correction) relaxed up to 6 Å on each side of the interface, and the same atoms of each slab alone, for up to three pairs of endings. The values are those of the pair with the highest work of separation less the cost of its two cuts, which is the potential's less what the bare slabs gain in DFT. Band edges are those of the unstrained bulk crystals in HSE06, plus any spin–orbit shift from r²SCAN in VASP, lined up by the atoms' potentials in each slab's middle, and followed to the interface along any field there.", "check_against_measurements": {"summary": "The barriers were compared with published measurements on 249 pairs, whatever face was measured and with a pair's two barriers related by its measured gap, and were 0.45 eV off for electrons and 0.53 for holes (root mean square), with the largest misses on wide gaps. Their differences between two substrates under one metal beat predicting none, though for electrons only narrowly without the gaps of over 5 eV, but those between two metals on one substrate didn't: they were 0.44 eV off against 0.38, though 70% of those measured at 0.2 eV or more had the right sign. The works were compared with those of 62 pairs, mostly from liquid drops on ceramics or glass and then raised by 28% (the median by which the solid metals' calculated surface energies exceed their liquids' measured surface tensions), and were 0.76 J/m² too high on average, most of all on nitrides, SiC and diamond, and their differences were worse than predicting none (1.04 against 0.54 J/m²). The dipole is unchecked. Where two metals' barriers were calculated to differ by 0.65 eV or more, the measured difference was typically a third of that, so a ranking of metals is the calculation's, and may not hold in real contacts. The 25 electron barriers that were calculated at 0.6 eV or less, with 1.5 eV or more for holes, were 0.5 eV too low on average. About a fifth of the library was added after this comparison: most of its magnets, ordered alloys and semimetals, every crystal of over 24 atoms, and those with Pr, Nd or a noble gas. Eleven electron barriers with those metals, seven of them Cr's, were then 0.77 eV off, or 0.43 without Cr on BN, which was 2.2 eV too low. Three more were stopped unfinished.", "properties": {"electron barrier": {"bar": "missed, with an error in a change of substrate of 0.63 eV, against a bar of 0.40 and 1.31 for predicting no change", "least_change_taken_as_resolved": "0.65 eV"}, "hole barrier": {"bar": "missed, with an error in a change of substrate of 0.80 eV, against a bar of 0.40 and 1.71 for predicting no change", "least_change_taken_as_resolved": "0.8 eV"}}, "failed": {"a barrier's change between two metals on one substrate": "an error of 0.44 eV, against a bar of 0.40 and 0.38 for predicting no change", "work of separation": "an error in a change of 1.04 J/m², against a bar of 0.45 and 0.54 for predicting no change"}}, "known_limit": "Against measurements of liquid metals on crystals with a gap, this method's works of separation did worse than predicting no change. They are those of ideal, clean faces, and can be many times the measured ones, above all on diamond, SiC and nitrides.", "warnings": ["Nothing tests how far the two crystals would react in time, or whether this interface could be grown. Other faces, endings or oxygen contents can give very different values."], "caution": "Some of these results are doubtful; see the notes after them.", "substrate": {"formula": "LaAlO3", "space_group": "Pm-3m", "lattice_lengths_A": [3.775, 3.775, 3.775], "face": "(110)", "cells_in_the_ending": 1, "outer_planes_before_relaxing": "O, LaAlO at 1.3 Å, O₂ at 2.7 Å (the cut goes through a plane of O₂, and leaves it partly filled, with O)", "on_the_relaxed_bare_face": "each element's outermost atom lies at a depth of 0.0 Å for O, 0.9 Å for La and 1.1 Å for Al", "hse06_gap_eV": 4.87, "r2scan_rvv10_gap_without_spin_orbit_coupling_eV": 4.0, "spin_orbit_coupling_included": true, "bare_ionisation_energy_eV": 7.53, "bare_electron_affinity_eV": 2.66}, "film": {"formula": "RuO2", "space_group": "P4_2/mnm", "lattice_lengths_A": [4.469, 4.469, 3.11], "face": "(100)", "cells_in_the_ending": 1, "outer_planes_before_relaxing": "O, Ru at 0.9 Å, O at 1.7 Å, O at 2.2 Å", "on_the_relaxed_bare_face": "each element's outermost atom lies at a depth of 0.0 Å for O and 0.9 Å for Ru", "note": "The lattice lengths are the unstrained crystal's, and the bare levels the strained film's.", "bare_work_function_eV": 5.79}, "fit": "3 cells of RuO₂(100) on 2 of LaAlO₃(110), with [01-1] along [1-10], in 40.3 Å² and 124 atoms; the film is strained by −0.9% and −2.5% in the plane and +2.4% along its normal", "values": {"electron_barrier_eV": 2.42, "hole_barrier_eV": 2.45, "work_of_separation_J_per_m2": 2.48, "shortest_distance_across_A": 1.92, "interface_dipole_eV": 0.71}, "standard_errors": {}, "definitions": {"electron_barrier_eV": "The substrate's conduction edge less the Fermi level.", "hole_barrier_eV": "The Fermi level less the substrate's valence edge.", "work_of_separation_J_per_m2": "The energy to part the interface into two relaxed slabs, with the film still strained.", "shortest_distance_across_A": "The shortest distance between an atom of the substrate and one of the film.", "interface_dipole_eV": "How far joining raises the film's levels against the substrate's, from where a common vacuum level puts them."}, "search": ["the learned potential PET-MAD, with D3's dispersion, relaxed 32 placings, and has a work of separation of 2.53 J/m² for this one", "LaAlO₃ ends, before relaxing and in one cell of its face, in O, LaAlO at 1.3 Å, O₂ at 2.7 Å (the cut goes through a plane of O₂, and leaves it partly filled, with O)", "RuO₂ ends, before relaxing and in one cell of its face, in O, Ru at 0.9 Å, O at 1.7 Å, O at 2.2 Å"], "other_endings": [], "bonding": "shortest distance across 1.92 Å (O–Al, the film's atom first); contacts within 1.17 times their covalent radii and 0.7 Å of both atoms' shortest: O–Al 5.0 per nm² at 1.92–2.02 Å, Ru–O 7.4 per nm² at 1.95–2.40 Å, O–La 5.0 per nm² at 2.27–2.63 Å", "structure": {"cell_A": [[0.0, 5.338, 0.0], [-7.55, 0.0, 0.0], [0.0, 0.0, 46.08]], "symbols": "O La Al O O O La Al O O O La Al O O O La Al O O O La Al O O O La Al O O O La Al O O O La Al O O O La Al O O O La Al O O O La Al O O O La Al O O O La Al O O O La Al O O O Ru O O Ru O O Ru O O Ru O O Ru O O Ru O O Ru O O Ru O O Ru O O Ru O O Ru O O Ru O O Ru O O Ru O O Ru O O Ru O O Ru O O Ru O", "substrate_atoms": 70, "positions_from_the_learned_potential_A": [[-1.89, 4.32, 7.0], [-3.77, 5.28, 7.96], [-1.89, 2.82, 8.07], [-3.77, 2.53, 7.9], [-1.89, 1.28, 9.21], [-1.89, 3.9, 9.53], [-3.78, 2.65, 10.71], [-1.89, 0.0, 10.68], [-3.77, 0.02, 10.68], [-1.89, 4.06, 12.09], [-1.89, 1.38, 11.98], [-3.77, 0.0, 13.36], [-1.89, 2.67, 13.36], [-3.77, 2.67, 13.36], [-1.89, 1.33, 14.69], [-1.89, 4.0, 14.69], [-3.77, 2.67, 16.03], [-1.89, 0.0, 16.03], [-3.77, 0.0, 16.03], [-1.89, 4.0, 17.36], [-1.89, 1.33, 17.36], [-3.77, 0.0, 18.7], [-1.89, 2.67, 18.7], [-3.77, 2.67, 18.7], [-1.85, 1.38, 20.09], [-1.84, 4.05, 19.98], [-3.76, 2.68, 21.35], [-1.92, 5.32, 21.39], [-3.77, 0.0, 21.2], [-2.08, 3.89, 22.62], [-2.06, 1.27, 22.87], [-3.79, 0.01, 23.99], [-1.82, 2.69, 24.18], [-3.79, 2.72, 24.59], [-1.66, 4.25, 25.14], [-5.66, 4.32, 7.0], [-7.55, 5.28, 7.96], [-5.66, 2.82, 8.07], [-7.55, 2.53, 7.9], [-5.66, 1.28, 9.21], [-5.66, 3.9, 9.53], [-0.0, 2.65, 10.71], [-5.66, 0.0, 10.68], [-7.55, 0.02, 10.68], [-5.66, 4.06, 12.09], [-5.66, 1.38, 11.98], [0.0, 0.0, 13.36], [-5.66, 2.67, 13.36], [0.0, 2.67, 13.36], [-5.66, 1.33, 14.69], [-5.66, 4.0, 14.69], [0.0, 2.67, 16.03], [-5.66, 0.0, 16.03], [0.0, 0.0, 16.03], [-5.66, 4.0, 17.36], [-5.66, 1.33, 17.36], [0.0, 0.0, 18.7], [-5.66, 2.67, 18.7], [0.0, 2.67, 18.7], [-5.71, 1.27, 19.96], [-5.7, 3.96, 20.07], [-0.02, 2.67, 21.35], [-5.63, 0.01, 21.36], [-0.0, 0.0, 21.46], [-5.5, 4.07, 22.81], [-5.46, 1.44, 22.59], [-7.54, 5.29, 24.0], [-5.71, 2.6, 24.04], [-0.01, 2.69, 23.66], [-5.9, 1.09, 25.1], [-6.05, 0.53, 39.08], [-6.96, 4.49, 38.16], [-5.14, 4.58, 37.32], [-0.12, 0.14, 36.72], [-6.92, 1.76, 35.87], [-6.17, 3.36, 35.0], [-6.17, 0.7, 34.43], [-6.92, 4.43, 33.57], [-5.17, 4.61, 32.69], [-0.14, 0.17, 32.16], [-6.92, 1.76, 31.28], [-6.19, 3.37, 30.42], [-6.17, 0.69, 29.85], [-6.93, 4.45, 28.96], [-5.17, 4.53, 28.18], [-0.07, 0.2, 27.45], [-6.86, 1.87, 26.64], [-6.15, 3.57, 25.61], [-1.02, 4.08, 39.08], [-1.93, 2.71, 38.16], [-0.11, 2.8, 37.32], [-2.63, 3.7, 36.72], [-1.89, 5.31, 35.87], [-1.14, 1.59, 35.0], [-1.14, 4.26, 34.43], [-1.89, 2.66, 33.57], [-0.14, 2.83, 32.69], [-2.65, 3.72, 32.16], [-1.89, 5.32, 31.29], [-1.13, 1.59, 30.44], [-1.14, 4.28, 29.84], [-1.89, 2.65, 29.01], [-0.13, 2.86, 28.09], [-2.68, 3.67, 27.58], [-1.92, 5.3, 26.77], [-1.17, 1.54, 25.66], [-3.54, 2.31, 39.08], [-4.45, 0.93, 38.16], [-2.62, 1.02, 37.32], [-5.15, 1.92, 36.72], [-4.4, 3.54, 35.87], [-3.65, 5.14, 35.0], [-3.65, 2.48, 34.43], [-4.41, 0.88, 33.57], [-2.65, 1.05, 32.69], [-5.17, 1.94, 32.16], [-4.42, 3.53, 31.28], [-3.65, 5.12, 30.44], [-3.65, 2.45, 29.87], [-4.39, 0.83, 29.0], [-2.59, 1.02, 28.21], [-5.12, 1.88, 27.56], [-4.47, 3.51, 26.69], [-3.77, 5.23, 26.24]], "relaxed_positions_A": [[-1.89, 4.32, 7.0], [-3.77, 5.28, 7.96], [-1.89, 2.82, 8.07], [-3.77, 2.53, 7.9], [-1.89, 1.28, 9.21], [-1.89, 3.9, 9.53], [-3.78, 2.65, 10.71], [-1.89, 0.0, 10.68], [-3.77, 0.02, 10.68], [-1.89, 4.06, 12.09], [-1.89, 1.38, 11.98], [-3.77, 0.0, 13.36], [-1.89, 2.67, 13.36], [-3.77, 2.67, 13.36], [-1.89, 1.33, 14.69], [-1.89, 4.0, 14.69], [-3.77, 2.67, 16.03], [-1.89, 0.0, 16.03], [-3.77, 0.0, 16.03], [-1.89, 4.0, 17.36], [-1.89, 1.33, 17.36], [-3.77, 0.0, 18.7], [-1.89, 2.67, 18.7], [-3.77, 2.67, 18.7], [-1.85, 1.38, 20.11], [-1.84, 4.05, 20.0], [-3.76, 2.68, 21.35], [-1.92, 5.32, 21.4], [-3.77, 0.0, 21.23], [-2.08, 3.91, 22.66], [-2.06, 1.27, 22.91], [-3.79, 0.01, 24.0], [-1.82, 2.7, 24.22], [-3.79, 2.72, 24.61], [-1.62, 4.24, 25.22], [-5.66, 4.32, 7.0], [-7.55, 5.28, 7.96], [-5.66, 2.82, 8.07], [-7.55, 2.53, 7.9], [-5.66, 1.28, 9.21], [-5.66, 3.9, 9.53], [-0.0, 2.65, 10.71], [-5.66, 0.0, 10.68], [-7.55, 0.02, 10.68], [-5.66, 4.06, 12.09], [-5.66, 1.38, 11.98], [0.0, 0.0, 13.36], [-5.66, 2.67, 13.36], [0.0, 2.67, 13.36], [-5.66, 1.33, 14.69], [-5.66, 4.0, 14.69], [0.0, 2.67, 16.03], [-5.66, 0.0, 16.03], [0.0, 0.0, 16.03], [-5.66, 4.0, 17.36], [-5.66, 1.33, 17.36], [0.0, 0.0, 18.7], [-5.66, 2.67, 18.7], [0.0, 2.67, 18.7], [-5.71, 1.28, 19.99], [-5.7, 3.96, 20.09], [-0.01, 2.67, 21.35], [-5.63, 0.02, 21.37], [-0.0, 0.0, 21.49], [-5.5, 4.07, 22.84], [-5.47, 1.43, 22.62], [-7.53, 5.3, 24.01], [-5.71, 2.6, 24.06], [-0.01, 2.68, 23.7], [-5.9, 1.09, 25.14], [-6.08, 0.51, 39.13], [-6.99, 4.48, 38.21], [-5.16, 4.57, 37.37], [-0.14, 0.13, 36.77], [-6.94, 1.74, 35.91], [-6.19, 3.35, 35.05], [-6.19, 0.69, 34.48], [-6.95, 4.42, 33.62], [-5.2, 4.6, 32.74], [-0.16, 0.15, 32.2], [-6.95, 1.76, 31.33], [-6.22, 3.37, 30.46], [-6.2, 0.69, 29.91], [-6.97, 4.44, 29.01], [-5.21, 4.54, 28.23], [-0.1, 0.19, 27.49], [-6.85, 1.88, 26.7], [-6.16, 3.59, 25.65], [-1.04, 4.07, 39.13], [-1.96, 2.7, 38.21], [-0.13, 2.79, 37.37], [-2.66, 3.69, 36.77], [-1.91, 5.3, 35.91], [-1.16, 1.57, 35.05], [-1.16, 4.25, 34.48], [-1.92, 2.64, 33.62], [-0.16, 2.82, 32.74], [-2.68, 3.71, 32.2], [-1.92, 5.32, 31.34], [-1.16, 1.6, 30.48], [-1.18, 4.29, 29.88], [-1.91, 2.63, 29.04], [-0.16, 2.85, 28.15], [-2.7, 3.68, 27.64], [-1.95, 5.3, 26.81], [-1.17, 1.54, 25.74], [-3.56, 2.29, 39.13], [-4.47, 0.92, 38.21], [-2.65, 1.01, 37.37], [-5.18, 1.91, 36.77], [-4.43, 3.52, 35.91], [-3.68, 5.13, 35.05], [-3.68, 2.47, 34.48], [-4.43, 0.86, 33.62], [-2.68, 1.04, 32.74], [-5.19, 1.93, 32.2], [-4.44, 3.53, 31.33], [-3.68, 5.13, 30.48], [-3.68, 2.45, 29.92], [-4.42, 0.83, 29.07], [-2.62, 1.01, 28.24], [-5.15, 1.87, 27.65], [-4.53, 3.5, 26.76], [-3.79, 5.19, 26.27]], "largest_force_eV_per_A": 0.044}, "notes_on_the_results": {"warnings": ["LaAlO₃'s bare levels, and so the dipole, are those of its partly filled plane, and may be far from a real surface's. So may the line-up, where the crystals hardly bond.", "The joined cell has rearranged, moving an atom of O in LaAlO₃ by 2.5 Å, and another search could end elsewhere.", "Alone, the slab of LaAlO₃ has rearranged, moving an atom of O by 2.4 Å, much as in the joined cell. Its bare levels are that slab's, and the work is measured against it."]}, "run_times": ["structure search with the learned potential PET-MAD and D3 (124 atoms): 387 s on 16 vCPUs (AMD EPYC).", "r²SCAN+rVV10 potentials and edges of a bulk crystal in our DFT code (5 atoms): 4 s on 16 vCPUs (AMD EPYC).", "HSE06 band edges of a bulk crystal in our DFT code (5 atoms): 5 s on 16 vCPUs (AMD EPYC).", "r²SCAN+rVV10 relaxation of a slab in our DFT code, 3 runs (54 to 124 atoms): 46 to 501 s each on 16 vCPUs (Intel Xeon).", "r²SCAN+rVV10 single point of a slab in our DFT code, 3 runs (54 to 124 atoms): 44 to 184 s each on 16 vCPUs (Intel Xeon)."]}